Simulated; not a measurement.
{"formula": "Rb4PoS", "space_group": "R-3m", "property": "band gap", "method": {"name": "HSE06, without phonons or spin–orbit coupling, but for the values that name the coupling", "program": "dft", "known_error": "We have no test against measurement on compounds of Po or At, and in our tests on 56 of Tl, Pb or Bi, HSE06 without spin–orbit coupling missed the measured gap by 0.5 eV on average, and was usually too wide."}, "notes": ["The change that spin–orbit coupling makes to the gap is from HSE06 made self-consistent with it.", "In our tests on 16 gaps under 4 eV, HSE06 with the coupling was 0.2 eV narrower than measured on average, and it can be 1 eV narrower in an ionic crystal.", "Coordinates of k are in the reciprocal axes of the conventional cell.", "The remaining notes are on the crystal's structure and ground state.", "Nearly all the compounds of Po from which the hull is built are copies of like elements' compounds, so a missing competing phase is likelier than usual."], "values": {"band_gap_eV": 2.19, "gap_type": "indirect", "valence_top_at": "zone-boundary point k = (0, 0.5, 1)", "conduction_bottom_at": "Γ", "least_direct_gap_eV": 2.27, "least_direct_gap_at": "Γ", "band_gap_with_spin_orbit_eV": 1.66, "gap_type_with_spin_orbit": "direct, or nearly so", "least_direct_gap_with_spin_orbit_eV": 1.66}, "structure": {"cell": {"a": 5.781, "c": 28.379}, "sites": [["Rb", "6c", 0, 0, 0.1329], ["Rb", "6c", 0, 0, 0.3836], ["Po", "3a", 0, 0, 0], ["S", "3b", 0, 0, 0.5]], "relaxed_in": "r²SCAN+rVV10", "starting_structure": "a guess, made by putting other elements into another crystal's structure, with its cell estimated from like compounds, by learned potentials and a fit to DFT's volumes"}, "ground_state": {"method": "r²SCAN+rVV10", "program": "dft", "energy_above_hull_meV_per_atom": 30, "band_gap_eV": 1.74, "band_gap_with_spin_orbit_eV": 1.28, "magnetic_order": "none"}, "run_times": {"this_property": ["HSE06 single point, 2 runs (6 atoms): 8 s (16 k-points) and 17 s (32 k-points) on 16 vCPUs (Intel Xeon).", "HSE06+SOC single point (6 atoms, 16 k-points): 52 s on 16 vCPUs (Intel Xeon).", "Together these used 21 vCPU-minutes."]}}